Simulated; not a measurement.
{"formula": "TiTaMn", "space_group": "Imma", "property": "magnetic ordering temperature, exchange couplings and magnons", "method": {"name": "r²SCAN linear response, with a classical Monte Carlo", "program": "The DFT code and UppASD 6.0.2"}, "notes": ["The spins are turned slightly, with all the electrons free to relax, and the energy is mapped on E = −Σ J e·e over pairs of unit vectors, so a positive J favours parallel spins.", "The Curie–Weiss temperature is much rougher than an ordering temperature, and can have the wrong sign where couplings compete.", "A coupling's neighbours are the number of such pairs that an atom of its first site has, on average.", "The values leave out spin–orbit coupling.", "The remaining notes are on the crystal's structure and ground state.", "r²SCAN can give a metal moments that are too large, or that the real one lacks, and can choose the wrong order."], "caution": "Some of these results are doubtful; see the notes after them.", "structure": {"cell": {"a": 5.161, "b": 5.394, "c": 6.923}, "sites": [["Ti", "4e", 0, 0.25, 0.6178], ["Ta", "4a", 0, 0, 0], ["Mn", "4c", 0.25, 0.25, 0.25]], "relaxed_in": "r²SCAN", "starting_structure": "a guess, made by putting other elements into a known structure and scaling its cell"}, "values": {"curie_temperature_K": 550, "mean_field_temperature_K": 668, "curie_weiss_temperature_K": 668, "model_keeps_the_order": true, "magnon_bandwidth_meV": 237, "mean_spins_by_hirshfeld_partitioning_μB": {"Mn": 1.9}, "chief_couplings": [{"pair": "Mn–Mn", "distance_Å": 2.58, "neighbours": 2, "J_meV": 23.7}, {"pair": "Mn–Mn", "distance_Å": 4.39, "neighbours": 4, "J_meV": 6.8}, {"pair": "Mn–Mn", "distance_Å": 5.09, "neighbours": 4, "J_meV": 8.4}, {"pair": "Mn–Mn", "distance_Å": 5.09, "neighbours": 4, "J_meV": 0.3}, {"pair": "Mn–Mn", "distance_Å": 5.16, "neighbours": 2, "J_meV": 9.5}, {"pair": "Mn–Mn", "distance_Å": 5.39, "neighbours": 2, "J_meV": 11.1}, {"pair": "Mn–Mn", "distance_Å": 5.98, "neighbours": 4, "J_meV": 5.1}]}, "ground_state": {"method": "r²SCAN", "program": "dft", "energy_above_hull_meV_per_atom": 123, "magnetic_order": "ferrimagnetic"}, "notes_on_the_results": {"notes": ["In this calculation it is a metal. The moments on Ti (0.87 μB) and Ta (0.54 μB) count as induced, and not as spins. Induced moments are by Hirshfeld's partitioning. The spins of Mn are given the atoms' own moments, by Hirshfeld's partitioning, since the DFT code's figure for the moment that turns with each is much smaller, or of the other sign. The magnons depend on that choice, and are rough.", "All of one atom's couplings add up to: Mn +173 meV. The model fades them out between 12 and 24 Å, and each sum is of the faded ones, though the chief couplings are given whole.", "In the model this order is stable against every small turn, so no spiral, canting or other order lies lower.", "The magnons are from linear spin-wave theory without anisotropy, and the stiffness D of ħω = Dq² is 2210 meV Å², the geometric mean of three principal values that run from 1100 to 3900. That is an exchange stiffness A of 9.0 pJ/m. The stiffness is for the crystal's own net moment, which is 0.26 times the sum of the model's spins. With the two so far apart, neither stiffness is given as a value. The higher magnons would be broadened by the electrons' spin flips.", "The response is on a k-mesh of 1,000 points, with a smearing of 0.1 eV.", "A metal's distant couplings converge slowly. In our test on 142 metals of up to 16 atoms, by the force theorem, a k-mesh 1.5 times as fine, with the couplings faded out by 36 Å, changed the mean-field temperature by a median 1%. It changed those stiffnesses and magnon speeds that we would give as values by a median 3%, and one in ten by over 14%, and it reversed the order's stability against small turns in 9 of the metals."]}, "run_times": {"this_property": ["r²SCAN single point (6 atoms, 144 k-points, spin-polarised, light settings): 8 s on 4 vCPUs (Intel Xeon).", "r²SCAN single point with exchange couplings (6 atoms, 10×10×10 k-mesh, spin-polarised): 5.0 min on 8 vCPUs (Intel Xeon).", "UppASD, classical Heisenberg Monte Carlo temperature scan with the model's ground state and spin waves (2 spins and 1,216 couplings per cell, supercells of some thousands of spins): 4.0 min on 4 vCPUs (AMD EPYC).", "Together these used 57 vCPU-minutes."]}}